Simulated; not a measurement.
{"formula": "La15GdO24", "space_group": "C2", "property": "Bader charges", "method": {"name": "r²SCAN, with Bader's analysis of the density", "program": "our DFT code", "known_error": "In our tests on over 100 crystals, our DFT code's and VASP's mean charges of an element differed by 0.01 e in the median, and by about 0.3 e at most, in perchlorates, where our DFT code's match a calculation with all the electrons."}, "notes": ["A Bader charge is not an oxidation state: in a salt it's usually smaller, and in an alloy it also counts how the atoms share the space.", "Our own script averages the atoms' charges, and gives any maximum of the density on a bond between two like atoms of a non-metal or metalloid to those atoms.", "The remaining notes are on the crystal's structure and ground state.", "The gap in r²SCAN is typically 20 to 30% too narrow, by our tests.", "r²SCAN can choose the wrong magnetic order, or give one to a crystal that really has none."], "caution": "The crystal's structure or ground state is in some doubt; see the notes after the results.", "structure": {"cell": {"a": 16.01, "b": 11.339, "c": 11.338, "beta": 134.86}, "sites": [["La", "2a", 0, 0.0005, 0], ["La", "2a", 0, 0.5, 0], ["La", "2b", 0, 0.5573, 0.5], ["La", "4c", 0.0006, 0.2776, 0.7494], ["La", "4c", 0.0019, 0.7813, 0.7497], ["La", "4c", 0.2198, 0.0301, 0.4716], ["La", "4c", 0.2222, 0.5286, 0.973], ["La", "4c", 0.2493, 0.2775, 0.7768], ["La", "4c", 0.2484, 0.7808, 0.7193], ["Gd", "2b", 0, 0.0606, 0.5], ["O", "4c", 0.0974, 0.9126, 0.4916], ["O", "4c", 0.1025, 0.1506, 0.2134], ["O", "4c", 0.1024, 0.4068, 0.7128], ["O", "4c", 0.1022, 0.6507, 0.9911], ["O", "4c", 0.1256, 0.1346, 0.769], ["O", "4c", 0.129, 0.4184, 0.2776], ["O", "4c", 0.1282, 0.6415, 0.4794], ["O", "4c", 0.1289, 0.9182, 0.9823], ["O", "4c", 0.1348, 0.1758, 0.5162], ["O", "4c", 0.1394, 0.3799, 0.0175], ["O", "4c", 0.1405, 0.6762, 0.7617], ["O", "4c", 0.14, 0.8804, 0.2638]], "relaxed_in": "r²SCAN", "starting_structure": "a guess, made by putting other elements into another crystal's structure, and relaxing or resizing it with learned potentials"}, "values": {"mean_charges_e": {"La": 2.1, "Gd": 2.13, "O": -1.4}, "mean_basin_volumes_Å3": {"La": 20.1, "Gd": 16.0, "O": 17.1}}, "ground_state": {"method": "r²SCAN", "program": "our DFT code", "energy_above_hull_meV_per_atom": 5, "magnetic_order": "ferromagnetic", "kind_of_order_is_decided_in_this_method": false}, "notes_on_the_results": {"notes": ["The remaining notes are on the crystal's structure and ground state.", "The magnetic order is undecided, since the lowest states are too close to rank with confidence. The spins lie 9.8 Å or more apart and hardly couple, so they would be paramagnetic at all but the lowest temperatures."]}, "run_times": {"this_property": ["Our DFT code, r²SCAN single point with Bader charges (40 atoms, 4×4×4 k-mesh, spin-polarised): 3.1 min on 16 vCPUs (AMD EPYC)."]}}